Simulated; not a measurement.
{"series": "Thermal ALD on β-Mo₂N(001) from MoH2Cp2", "what_changes": "the co-reactant", "about": "These values are gathered from the members' own records, and the series may have further members that aren't given here. A pair of members is compared in the methods that have both. The methods disagree on it if two put it in opposite orders, each by more than any stated margin, and it's otherwise too close to tell if one is within that margin. Signs are counted likewise. A percentage is null where the mean size is within the margin. Agreement between methods doesn't show that they're right.", "quantities": [{"quantity": "the width of the film's window of self-limited growth up to 400 °C, in K (25 for each temperature in it)", "methods_and_checks": ["Our own mean-field simulations of thermal ALD on one face of the film, every 25 °C from 50 to 650 °C, with rate constants from plane-wave DFT: rev-vdW-DF2's structures and vibrations, and each functional's single points. Doses are 10 Pa of the precursor for 2 s and 100 Pa of each co-reactant for 10 s. optB88-vdW is close kin to rev-vdW-DF2, and RPBE has no dispersion, which can give a molecule a false barrier to landing. The model has only the film's own surface and buries free carbon only where a quantity says so, so it can miss the decomposition that ends a real window. It assumes that by-products never return, so that an uphill cycle can run, that a dose of Si or B limits itself, and that just one layer of a compound film can react in a cycle, and mixes freely. It also assumes that H and a co-reactant's own species don't crowd the precursor's, though in DFT's layers they do. Many windows rest on that, so a note gives rev-vdW-DF2's value with shared crowding where it differs. Each cycle has its own list of steps, whose choice can change a carbon-bearing precursor's growth hundreds of times, and decide whether there is any. A full layer can jam, since a step's products need their whole size in it, which can give a false lack of growth. Growth can be very sensitive to those sizes: making one residue 7% smaller cut one cycle's a hundredfold, and giving fragments that differ only in H their own sizes, in place of one, moved some onsets by over 200 K, in several functionals alike. Growth counts as the film's where it's near its composition, the precursor doesn't go on depositing with its residues, and no one foreign solid stays favoured, with over one atom a nm² of its foreign elements on the face, through all the doses (in unlimited growth, the precursor's) of the last cycle, or of most of the last ones where they swing. One usually is after some dose, so a real film may be impure. Growth doesn't count as self-limited where a longer dose of the precursor, or of a co-reactant with Al or Zn, was found to raise the deposit steeply, to several layers. All four functionals put every checked deposition from a halide, a carbonyl or RuO4 too far uphill, by about half of its enthalpy's mean size, so a lack of growth, or etching, may be false even where they agree. This model missed our pass mark against published processes (70% of each outcome right, and temperatures within 50 K, better than guessing their median and 75% in order). So did an earlier version, whose cases guided its changes. It ran at its own doses, on flat faces, and is fitted to no case, but wasn't built blind to any. Growth counted, self-limited or not, at any temperature that the paper tried, unless one foreign solid stayed favoured. The figures are rev-vdW-DF2's. Its new cases are too few for a pass. Of 6 processes that grew the metal, it grew it in 3, but all of those are just old cases with one more dose. In 6 that grew an oxide or a nitride, it grew no metal, but nothing else either. For 7 precursors, its temperatures of decomposition were a mean 219 K from the published ones (42% of the absolute temperature; +162 K with its sign), or 120 K (23%; +40 K) if their carbon can become graphite, against 85 K for guessing their median. Many of the published ones are only upper bounds, and one is disputed. On the old cases, which are no test of the changes, it grew the metal in 19 of the 24 that did (RPBE in 4, and rev-vdW-DF2 in 2 if every adsorbate crowds every other), and wrongly in 3 of the 11 that didn't. It was off by 78 K (16%; +58 K) in 18 lowest reported temperatures of growth, against 47 K for guessing, and by 267 K (50%; +255 K) in 8 of decomposition, or 126 K (24%; +37 K) with graphite, against 86 K. Temperatures outside 50 to 650 °C count as those ends, and without graphite 9 of the 15 precursors didn't decompose below 650 °C. Most of the processes that grew the metal burn the ligands of Ru, Rh or Ir, and none confirms the model's growth from a chloride, or of a silicide or an aluminide. The model also missed our pass mark on published processes for Co, Cu, Ni, Pt, W and four nitrides, with no silicide or aluminide among them. They were listed beforehand, but the model was then changed after runs on closely related cycles, and a few weren't calculated. In rev-vdW-DF2 it grew the metal in 13 of 15 that did (7 if every adsorbate crowds every other, and 4 in RPBE), though two of those were only a Cu precursor's own decomposition. The count stayed at 13 until more of nitrogen's steps were added, which made it 14, but that came after these results had been seen, so the gain is no test. It grew the metal in just 2 of 12 more that had been set aside as poorer tests. It grew a conducting nitride in 2 of 10 that did, and only from 450 °C. Of 28 that gave an oxide, another nitride or nothing, it wrongly grew the conductor in 11 (4 with that crowding), and nothing in 14. With O₂ or O₃ as the only co-reactant, all 12 processes of Co, Cu, Ni and W really gave oxides, but it gave the metal in 7. It was off by a mean 122 K (23% of the absolute temperature; +89 K with its sign) in 11 lowest reported temperatures of growth, most of all on the nitrides, against 79 K for guessing their median. In 11 temperatures of decomposition, many only bounds and none on Cu or Ni, it was off by 264 K (51%; +264 K), or 135 K (26%; +84 K) with graphite, against 66 K. Those figures count as 650 °C the 2 that didn't grow below that, and the 7 that didn't decompose (1 with graphite)."], "members": [{"member": "(CH3)2NNH2", "note": "On a nitride the model has only some of the states through which a real cycle may run, and the metal has to lose its halogens and organic ligands before it joins the film. That can decide the outcome, so a lack of growth may be false. As the precursor lands, a ligand already lets go of much of its hold on the metal, so its binding includes that, and its first barriers aren't those of the whole molecule. Whether a search finds such a form is partly chance, and can make similar precursors' binding differ by over 2 eV. The precursor's carbon has no sink in the model's main runs, so any that stays shuts the face, and limits the growth by assumption. A lack of deposition by the precursor alone, or a window's upper end, is therefore no sign that it's stable. In the other limit, if its carbon can also become graphite with no barrier, which may be too easy, the precursor alone first goes on depositing at 300 °C in rev-vdW-DF2. Only bare C atoms and chains become graphite, so any other fragments can jam the face, and delay that by over 100 K.", "rev-vdW-DF2": 0.0, "r²SCAN+rVV10": 0.0, "optB88-vdW": 0.0, "RPBE": 0.0}, {"member": "(CH3)3CNH2", "note": "On a nitride the model has only some of the states through which a real cycle may run, and the metal has to lose its halogens and organic ligands before it joins the film. That can decide the outcome, so a lack of growth may be false. As the precursor lands, a ligand already lets go of much of its hold on the metal, so its binding includes that, and its first barriers aren't those of the whole molecule. Whether a search finds such a form is partly chance, and can make similar precursors' binding differ by over 2 eV. The precursor's carbon has no sink in the model's main runs, so any that stays shuts the face, and limits the growth by assumption. A lack of deposition by the precursor alone, or a window's upper end, is therefore no sign that it's stable. In the other limit, if its carbon can also become graphite with no barrier, which may be too easy, the precursor alone first goes on depositing at 300 °C in rev-vdW-DF2. Only bare C atoms and chains become graphite, so any other fragments can jam the face, and delay that by over 100 K.", "rev-vdW-DF2": 0.0, "r²SCAN+rVV10": 0.0, "optB88-vdW": 0.0, "RPBE": 0.0}, {"member": "H2 and then NH3", "note": "On a nitride the model has only some of the states through which a real cycle may run, and the metal has to lose its halogens and organic ligands before it joins the film. That can decide the outcome, so a lack of growth may be false. In rev-vdW-DF2 a deposit of another composition grows at 350 to 650 °C, which doesn't count as the film. At 350 °C the solids gain 1.0 N for each Mo. As the precursor lands, a ligand already lets go of much of its hold on the metal, so its binding includes that, and its first barriers aren't those of the whole molecule. Whether a search finds such a form is partly chance, and can make similar precursors' binding differ by over 2 eV. The precursor's carbon has no sink in the model's main runs, so any that stays shuts the face, and limits the growth by assumption. A lack of deposition by the precursor alone, or a window's upper end, is therefore no sign that it's stable. In the other limit, if its carbon can also become graphite with no barrier, which may be too easy, the precursor alone first goes on depositing at 300 °C in rev-vdW-DF2. Only bare C atoms and chains become graphite, so any other fragments can jam the face, and delay that by over 100 K. Near or below the simulated amounts of N*, DFT's layers rebuild the face or react, so their saturation is unsure, and a real face may go on reacting.", "rev-vdW-DF2": 0.0, "r²SCAN+rVV10": 0.0, "optB88-vdW": 0.0, "RPBE": 0.0}, {"member": "N2H4", "note": "On a nitride the model has only some of the states through which a real cycle may run, and the metal has to lose its halogens and organic ligands before it joins the film. That can decide the outcome, so a lack of growth may be false. In rev-vdW-DF2 a deposit of another composition grows at 575 to 650 °C, which doesn't count as the film. At 575 °C the solids gain 0.99 N for each Mo. As the precursor lands, a ligand already lets go of much of its hold on the metal, so its binding includes that, and its first barriers aren't those of the whole molecule. Whether a search finds such a form is partly chance, and can make similar precursors' binding differ by over 2 eV. The precursor's carbon has no sink in the model's main runs, so any that stays shuts the face, and limits the growth by assumption. A lack of deposition by the precursor alone, or a window's upper end, is therefore no sign that it's stable. In the other limit, if its carbon can also become graphite with no barrier, which may be too easy, the precursor alone first goes on depositing at 300 °C in rev-vdW-DF2. Only bare C atoms and chains become graphite, so any other fragments can jam the face, and delay that by over 100 K. Near or below the simulated amounts of C* and N*, DFT's layers rebuild the face or react, so their saturation is unsure, and a real face may go on reacting.", "rev-vdW-DF2": 0.0, "r²SCAN+rVV10": 0.0, "optB88-vdW": 0.0, "RPBE": 0.0}, {"member": "NH3", "note": "On a nitride the model has only some of the states through which a real cycle may run, and the metal has to lose its halogens and organic ligands before it joins the film. That can decide the outcome, so a lack of growth may be false. In rev-vdW-DF2 a deposit of another composition grows at 625 to 650 °C, which doesn't count as the film. At 625 °C the solids gain 0.93 N for each Mo. As the precursor lands, a ligand already lets go of much of its hold on the metal, so its binding includes that, and its first barriers aren't those of the whole molecule. Whether a search finds such a form is partly chance, and can make similar precursors' binding differ by over 2 eV. The precursor's carbon has no sink in the model's main runs, so any that stays shuts the face, and limits the growth by assumption. A lack of deposition by the precursor alone, or a window's upper end, is therefore no sign that it's stable. In the other limit, if its carbon can also become graphite with no barrier, which may be too easy, the precursor alone first goes on depositing at 300 °C in rev-vdW-DF2. Only bare C atoms and chains become graphite, so any other fragments can jam the face, and delay that by over 100 K. Near or below the simulated amounts of C* and N*, DFT's layers rebuild the face or react, so their saturation is unsure, and a real face may go on reacting.", "rev-vdW-DF2": 0.0, "r²SCAN+rVV10": 0.0, "optB88-vdW": 0.0, "RPBE": 0.0}, {"member": "NH3 and then H2", "note": "On a nitride the model has only some of the states through which a real cycle may run, and the metal has to lose its halogens and organic ligands before it joins the film. That can decide the outcome, so a lack of growth may be false. In rev-vdW-DF2 a deposit of another composition grows at 375 to 625 °C, which doesn't count as the film. At 375 °C the solids gain 1.0 N for each Mo. As the precursor lands, a ligand already lets go of much of its hold on the metal, so its binding includes that, and its first barriers aren't those of the whole molecule. Whether a search finds such a form is partly chance, and can make similar precursors' binding differ by over 2 eV. The precursor's carbon has no sink in the model's main runs, so any that stays shuts the face, and limits the growth by assumption. A lack of deposition by the precursor alone, or a window's upper end, is therefore no sign that it's stable. In the other limit, if its carbon can also become graphite with no barrier, which may be too easy, the precursor alone first goes on depositing at 300 °C in rev-vdW-DF2. Only bare C atoms and chains become graphite, so any other fragments can jam the face, and delay that by over 100 K. Near or below the simulated amounts of N*, DFT's layers rebuild the face or react, so their saturation is unsure, and a real face may go on reacting.", "rev-vdW-DF2": 0.0, "r²SCAN+rVV10": 0.0, "optB88-vdW": 0.0, "RPBE": 0.0}], "agreement": {"margin": 25.0, "all methods but RPBE": {"on_each_member's_sign": {"agree": 0, "disagree": 0, "too_close_to_tell": 6}, "on_each_pair's_order": {"agree": 0, "disagree": 0, "too_close_to_tell": 15}}, "all methods": {"on_each_member's_sign": {"agree": 0, "disagree": 0, "too_close_to_tell": 6}, "on_each_pair's_order": {"agree": 0, "disagree": 0, "too_close_to_tell": 15}}, "r²SCAN+rVV10 against rev-vdW-DF2": {"on_each_member's_sign": {"agree": 0, "disagree": 0, "too_close_to_tell": 6}, "on_each_pair's_order": {"agree": 0, "disagree": 0, "too_close_to_tell": 15}, "mean_difference": 0.0, "mean_absolute_difference_as_percent_of_the_mean_size": null, "mean_absolute_difference_in_changes_between_members_as_percent_of_their_mean_size": null}, "optB88-vdW against rev-vdW-DF2": {"on_each_member's_sign": {"agree": 0, "disagree": 0, "too_close_to_tell": 6}, "on_each_pair's_order": {"agree": 0, "disagree": 0, "too_close_to_tell": 15}, "mean_difference": 0.0, "mean_absolute_difference_as_percent_of_the_mean_size": null, "mean_absolute_difference_in_changes_between_members_as_percent_of_their_mean_size": null}, "RPBE against rev-vdW-DF2": {"on_each_member's_sign": {"agree": 0, "disagree": 0, "too_close_to_tell": 6}, "on_each_pair's_order": {"agree": 0, "disagree": 0, "too_close_to_tell": 15}, "mean_difference": 0.0, "mean_absolute_difference_as_percent_of_the_mean_size": null, "mean_absolute_difference_in_changes_between_members_as_percent_of_their_mean_size": null}}}]}